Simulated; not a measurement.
{"formula": "Pd2RhS4", "space_group": "Imma", "property": "orbital make-up of the electronic states", "method": {"name": "r²SCAN, with Löwdin's projections of the states", "program": "our DFT code", "known_error": "In our tests on 61 crystals, our DFT code and VASP agreed within 0.05 eV on a centre and 1 point on a share nine times in ten, but another choice of orbitals often changes a share by 10 to 60% of itself, and typically moves a centre by 0.1 eV, or by 0.3 for an early metal's d and 0.7 for a metal's p."}, "notes": ["Our DFT code projects the states on free atoms' orbitals, made orthogonal by Löwdin's method, and our own script averages over energy, so counts and shares are approximate.", "A shell's centre is the mean energy of the middle 80% of its filled states, over all its element's atoms, and its marks are the means around their 10% and 90% points. Its count includes its share of the bonds, so a formally empty shell has one too.", "Energies are from the Fermi level, and states are counted down to −12 eV, or −17 for S 3p. A shell may have gaps between its marks, so its centre is a mean and needn't be a level. Weight in a distant band can pull a mark far out, and the centre too.", "Densities of states are of both spins, and are converged to about 5%, except beside narrow peaks and in dips. Those at the Fermi level are averaged over about 0.1 eV, so beside a steep edge they take in its tail.", "The rest of the states lies in shells that aren't named, such as most elements' outer s, or in no orbital, as between the atoms. Most metals' empty p shells aren't projected on, so their neighbours' counts and shares take in part of that weight."], "structure": {"cell": {"a": 7.02, "b": 7.088, "c": 9.959}, "sites": [["Pd", "4a", 0, 0, 0], ["Pd", "4e", 0, 0.25, 0.6268], ["Rh", "4c", 0.25, 0.25, 0.25], ["S", "8h", 0, 0.0256, 0.2413], ["S", "8i", 0.2322, 0.25, 0.0122]], "relaxed_in": "r²SCAN", "starting_structure": "a guess, made by putting other elements into another crystal's structure, and relaxing or resizing it with learned potentials"}, "values": {"filled_shells": {"Pd 4d": {"electrons_per_atom": 8.8, "centre_eV": -3.49, "lower_mark_eV": -5.9, "upper_mark_eV": -1.2}, "Rh 4d": {"electrons_per_atom": 7.8, "centre_eV": -2.98, "lower_mark_eV": -5.8, "upper_mark_eV": -1.0}, "S 3p": {"electrons_per_atom": 4.4, "centre_eV": -4.17, "lower_mark_eV": -6.3, "upper_mark_eV": -1.0}}, "states_at_the_fermi_level_per_eV_per_atom": 0.57, "mean_states_per_eV_per_atom_in_ranges_from_the_fermi_level": {"−1.5 to 0 eV": 0.65, "−0.3 to 0 eV": 0.56, "0 to 0.3 eV": 0.42, "0 to 1.5 eV": 0.44}, "shares_at_the_fermi_level_percent": {"S 3p": 53, "Pd 4d": 28, "Rh 4d": 14, "the rest": 5}, "states_at_the_fermi_level_per_eV_per_atom_of_its_element": {"Pd 4d": 0.55, "Rh 4d": 0.57, "S 3p": 0.52}}, "ground_state": {"method": "r²SCAN", "program": "our DFT code", "energy_above_hull_meV_per_atom": 69, "magnetic_order": "none"}, "notes_on_the_results": {"notes": ["Within 1.5 eV of the Fermi level the density of states, per eV and atom and averaged over about 0.1 eV, is highest (0.83) at −0.90 eV. Within 1.5 eV of the Fermi level it is lowest (0.12) at +0.45 eV."]}, "run_times": {"this_property": ["Our DFT code, r²SCAN single point with density of states (14 atoms, 7×7×7 k-mesh, 13×13×13 k-mesh for the density of states): 36 s on 16 vCPUs (AMD EPYC)."]}}